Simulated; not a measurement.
{"formula": "MgRu2Sb2", "space_group": "I4/mmm", "property": "plasma frequency and Fermi velocity", "method": {"name": "r²SCAN", "program": "The DFT code and BoltzTraP2 26.3.1", "known_error": "In our tests on 28 metals, its plasma frequencies missed the measured ones by 13% in the median and were mostly too high, most of all in the magnets Fe and FeSn, at 1.7 and 2.6 times the measured."}, "notes": ["BoltzTraP2 interpolated the bands from 180 irreducible k-points. The sums over the Fermi surface are at 300 K, without spin–orbit coupling. The plasma frequency is Drude's, unscreened. All electrons are taken to have one mean free path λ, which isn't calculated. Correlations that make electrons heavier are left out."], "structure": {"cell": {"a": 4.422, "c": 10.698}, "sites": [["Mg", "2a", 0, 0, 0], ["Ru", "4d", 0, 0.5, 0.25], ["Sb", "4e", 0, 0, 0.3694]], "relaxed_in": "r²SCAN", "starting_structure": "a guess, made by putting other elements into a known structure and scaling its cell"}, "values": {"plasma_frequency_eV": 3.7, "rms_fermi_velocity_1e5_m_per_s": 5.43, "resistivity_times_mean_free_path_1e-16_ohm_m2": 20.0, "lowest_plasma_frequency_eV": 3.5, "highest_plasma_frequency_eV": 4.07, "resistivity_times_mean_free_path_along_best_axis_1e-16_ohm_m2": 16.1, "resistivity_times_mean_free_path_along_worst_axis_1e-16_ohm_m2": 22.7}, "ground_state": {"method": "r²SCAN", "program": "dft", "energy_above_hull_meV_per_atom": 311, "magnetic_order": "none"}, "notes_on_the_results": {"notes": ["The plasma frequency is 3.50 eV in the ab plane and 4.07 along c, with a root mean square of 3.70. On their own k-mesh, these sums have 0.37 states per eV and atom at the Fermi level.", "The resistivity times λ is 22.7 × 10⁻¹⁶ Ω m² in the ab plane and 16.1 along c, with a harmonic mean of 20.0."]}, "run_times": {"this_property": ["r²SCAN single point with band energies, 3 runs (5 atoms, 512 k-points): from 10 s (bands at 89 k-points) to 22 s (bands at 320 k-points) on 4 vCPUs (AMD EPYC), summing to 45 s.", "BoltzTraP2, band interpolation and Boltzmann transport, 2 runs (5 atoms, 3 bands): 4 s (89 irreducible k-points) and 4 s (180 irreducible k-points) on 4 vCPUs (AMD EPYC).", "Together these used 3.5 vCPU-minutes."]}}